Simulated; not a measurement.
{"film": "amorphous In–Zn oxide (In:Zn = 5:1)", "defect": "an oxygen vacancy", "series": "Oxygen vacancies in amorphous In–Zn oxide (In:Zn = 5:1), from site to site", "method": "Plane-wave PAW DFT in our DFT code, at the one k-point (¼, ¼, ¼) and at the film's own fixed lattice. r²SCAN found the structures, with the middle of a smooth cutoff at 330 eV in the searches and then at 540 eV. HSE06, DD-PBE0 and HISS are single points at those structures, at 510 eV. DD-PBE0 has 1/ε∞ = 0.244 of exact exchange, by the film's calculated ε∞, and HISS is a double range-separated hybrid. An even number of electrons was relaxed without spin, and then tested for a lower magnetic state in r²SCAN, but in the hybrids only at saddles with a narrow gap. \"HSE06, relaxed\" is no single point, but has each structure converged again in HSE06. At each charge DFT relaxed starting structures about the site, and for a full shell that stayed there a learned potential proposed more. The lowest form at the site was taken, which needn't be the lowest in the cell. Where hops were searched, it then settled, step by step, into any lower minimum that it reaches with its electrons kept, either over less than 0.2 eV or, if that minimum is no hop away, by a way no higher than its lowest hop. Values are for the settled form unless they say otherwise. A vacancy lies at that O site of the perfect film which is left over when all O are matched to those by the least movement, so it can move while trapped electrons stay on some of the same metals. An ionised one often settles at another site, and its main level then includes that move. Annealing, which wasn't done, would let an ionised one find lower sites and the glass close up further about it, and so raise its levels. A hop moves an O or H by over 1.5 Å to another site, or changes what an H is bonded to. It keeps any trapped electrons at every minimum and saddle on its way, and in r²SCAN has a barrier back of at least 0.15 eV. Its barrier is r²SCAN's highest saddle over the start, with no zero-point energy or correction for images. Where it has several, those within 0.1 eV of that one were tested too, and some lower ones, as where its prefactor is large. Its rate adds the waiting time over any of them that lengthens the wait by a quarter or more in some method. An untested one may still be the slowest. A rate is along that one way, and counts no time in any minimum but the start. A hop's end may fall further. A single hop may be undone, so these aren't the activation energies of diffusion. Climbing-image nudged elastic bands (NEBs) ran towards the likeliest neighbouring minima. A saddle was sought at each hump, and any that converged was relaxed down both sides, until saddles, or NEBs with no hump, joined the two ends, or a few rounds had run. The lowest hops found are given, with each sort of end in turn. Rates are from harmonic transition-state theory with quantum modes and no thermal expansion, times Skodje and Truhlar's tunnelling factor for a parabolic barrier. A prefactor is one saddle's rate divided by exp(−barrier/kT), so it includes the zero-point energy, which the barrier leaves out. Every method's rate has r²SCAN's prefactor, in which any other mode within 15 cm⁻¹ of zero counts as 15. The modes are the whole cell's, at the lower cutoff. Structures and charges are r²SCAN's. In, Ga and Zn count as bonded to O within 2.65, 2.35 and 2.5 Å, and to H within 2.45, 2.2 and 2.25. A bond to O is broken or made if it passes that by 0.15 Å on both sides. Coordinates are in Å from the O, the vacant site, the H or the middle of two H.", "film's_making": "The film is modelled by 7 cubic, periodic and stoichiometric cells of 174 atoms, with no surface and no hydrogen of their own. A learned potential cooled each from a melt, at 30 K/ps from 1,900 to 700 K, at no pressure. Most compositions were cooled more slowly, but those like this one then tend to crystallise. 1 more of this film's cells was dropped for beginning to crystallise. r²SCAN relaxed the cells to zero pressure, though a cube keeps a shear stress of about 1 GPa, and aged them: it put a vacancy (neutral, and +2) or a proton at each O, or a hydride beside each metal atom, relaxed, undid that and relaxed again, and kept any form that was over 0.04 eV lower with no O–O or metal–metal bond. A wider search can still find lower ones. A sputtered or ALD film isn't made so, and its structure may differ.", "known_errors": "At 34 sites r²SCAN's search was repeated with twice the effort and another seed. Of their 50 lowest barriers, 37 stayed within 0.05 eV. The rest moved by a median of 24%, and three several-fold, mostly as the defect began in another form. At the full cutoff and with opposite finite differences, 12 hops' r²SCAN prefactors moved by 0.08 of a decade (root mean square; 20%), but the harmonic approximation itself wasn't tested. Converged again in cells eight times as large, in r²SCAN at the lower cutoff, 61 barriers moved by 0.10 eV (root mean square; 12% of their mean), and most where the defect rearranges the film widely. Nine more had saddles whose filled level lay over r²SCAN's conduction edge or within 0.3 eV of it, and at least four of those ionised. Even with their electrons kept at the defect, the nine fell by 25% on average (17% in HSE06 at those structures), and two by over 75%. At the same structures, 31 r²SCAN barriers differed in VASP by 0.05 eV (root mean square; 6%). Against the RPA at the same structures, 36 barriers of defects with H were on average 12% lower in r²SCAN, and 7 to 8% in HSE06 and DD-PBE0, while HISS's scattered by 12%. For 24 of bare vacancies, the root mean square difference was 5% in HSE06 and DD-PBE0, 10% in r²SCAN and 14% in HISS. ", "lab_check": "We found no measured barrier or rate that is known to be this defect's, so these values are unchecked. Models of films' anneals and transistors' drift that were built on like calculations have missed their tests against measurements.", "cell": {"atoms": "In60 Zn12 O102", "side_Å": 13.24, "film's_density_g/cm³": 6.63}, "site": "cell 3, site 164 (In2Zn), an O that was chosen at random, apart from its cell's others", "charges": [{"charge": "+2", "start": {"vacant_O_site_in_the_perfect_film": {"its_metals_(and_how_many_O_each_has)": "Zn at 1.93 Å (5 O), In at 2.10 Å (5 O), In at 2.14 Å (6 O)", "Bader_charge_e": -1.29, "electron's_potential_energy_over_the_mean_at_O_eV": 0.74}}, "search": "13 relaxations at neighbouring places, 23 NEBs and 21 saddles", "hops": [{"hop": "the vacancy moves", "saddles_on_the_way": 1, "film's_change": {"furthest_move": "O by 2.52 Å", "move_over_0.5_Å": "4 O, 1 In and 1 Zn", "bonds_broken": "5 In–O", "bonds_made": "2 In–O and 1 Zn–O"}, "saddle": {"its_unstable_mode_moves_most": "O", "moving_O's_metals": "In at 2.10 Å (5 O), In at 2.20 Å (5 O), In at 2.27 Å (6 O)", "atoms_within_3.5_Å_of_the_moving_O_xyz": "O 0.00 0.00 0.00; In -0.15 -1.35 -1.60; In -0.15 2.16 0.43; In 0.57 -1.52 1.60; O -0.71 -0.28 2.77; O 0.94 -2.72 -0.14; Zn 2.25 0.71 -1.76; O 2.62 -0.58 1.24; O -1.22 2.62 -1.33; O 1.23 2.13 2.03; O -1.10 -0.05 -2.99; O 1.75 -1.22 -2.41; Zn 2.80 -1.75 -0.57; In -2.70 -0.44 2.11", "imaginary_wavenumber_cm⁻¹": 56}, "end": {"metals_about_the_emptied_site": "In4"}, "end_over_the_start_eV": {"r²SCAN": 0.18, "HSE06": 0.2, "DD-PBE0": 0.19, "HISS": 0.25, "HSE06, relaxed": 0.2}, "barrier_eV": {"r²SCAN": 0.44, "HSE06": 0.54, "DD-PBE0": 0.53, "HISS": 0.69}, "barrier's_range_across_methods": {"eV": 0.25, "percent_of_their_mean": 46}, "zero-point_change_eV": -0.04, "rates": {"100 °C": {"prefactor_THz": 15.0, "log10_of_the_rate_per_second": {"r²SCAN": 7.3, "HSE06": 5.9, "DD-PBE0": 6.0, "HISS": 3.9}, "range_in_decades": 3.4}, "250 °C": {"prefactor_THz": 13.0, "log10_of_the_rate_per_second": {"r²SCAN": 8.9, "HSE06": 7.9, "DD-PBE0": 8.0, "HISS": 6.5}, "range_in_decades": 2.4}, "400 °C": {"prefactor_THz": 12.0, "log10_of_the_rate_per_second": {"r²SCAN": 9.8, "HSE06": 9.1, "DD-PBE0": 9.1, "HISS": 7.9}, "range_in_decades": 1.9}}, "notes": ["At the saddle, relaxing in HSE06 led to another structure, with a move of 0.6 Å, so that has no value."]}, {"hop": "the vacancy moves", "saddles_on_the_way": 2, "at_the_highest": "a rearrangement on the way", "film's_change": {"furthest_move": "O by 2.02 Å", "move_over_0.5_Å": "4 O, 1 In and 1 Zn", "bonds_broken": "5 In–O and 1 Zn–O", "bonds_made": "3 In–O and 1 Zn–O"}, "saddle": {"its_unstable_mode_moves_most": "In", "moving_O's_metals": "Zn at 2.03 Å (4 O), In at 2.22 Å (5 O), In at 2.31 Å (6 O)", "atoms_within_3.5_Å_of_the_moving_O_xyz": "O 0.00 0.00 0.00; Zn 0.90 0.56 -1.73; In 1.47 1.14 1.22; In -0.88 -1.87 1.03; In -1.42 2.44 0.14; O -0.17 2.28 1.81; O 2.04 1.99 -0.61; In -1.44 -1.75 -2.07; O -2.64 -1.60 -0.28; O -0.16 -3.04 -0.66; Zn 1.59 -2.24 -1.52; O 2.61 -0.51 -1.66; O -1.93 -0.62 2.45; O 3.01 -0.17 1.55; O 0.42 -1.58 -2.97", "imaginary_wavenumber_cm⁻¹": 74}, "end": {"metals_about_the_emptied_site": "In2Zn"}, "end_over_the_start_eV": {"r²SCAN": 0.29, "HSE06": 0.14, "DD-PBE0": 0.14, "HISS": 0.08, "HSE06, relaxed": 0.15}, "barrier_eV": {"r²SCAN": 0.44, "HSE06": 0.33, "DD-PBE0": 0.34, "HISS": 0.31, "HSE06, relaxed": 0.35}, "barrier's_range_across_methods": {"eV": 0.13, "percent_of_their_mean": 35}, "zero-point_change_eV": 0.0, "rates": {"100 °C": {"prefactor_THz": 6.7, "log10_of_the_rate_per_second": {"r²SCAN": 6.9, "HSE06": 8.3, "DD-PBE0": 8.3, "HISS": 8.6, "HSE06, relaxed": 8.1}, "range_in_decades": 1.7}, "250 °C": {"prefactor_THz": 7.2, "log10_of_the_rate_per_second": {"r²SCAN": 8.6, "HSE06": 9.6, "DD-PBE0": 9.6, "HISS": 9.8, "HSE06, relaxed": 9.5}, "range_in_decades": 1.2}, "400 °C": {"prefactor_THz": 7.4, "log10_of_the_rate_per_second": {"r²SCAN": 9.6, "HSE06": 10.4, "DD-PBE0": 10.4, "HISS": 10.5, "HSE06, relaxed": 10.2}, "range_in_decades": 0.9}}}, {"hop": "the vacancy moves", "saddles_on_the_way": 1, "film's_change": {"furthest_move": "O by 2.79 Å", "move_over_0.5_Å": "2 O, 2 In and 1 Zn", "bonds_broken": "3 In–O and 1 Zn–O", "bonds_made": "2 In–O"}, "saddle": {"its_unstable_mode_moves_most": "O", "moving_O's_metals": "Zn at 1.87 Å (4 O), In at 2.03 Å (5 O), Zn at 2.22 Å (5 O)", "atoms_within_3.5_Å_of_the_moving_O_xyz": "O 0.00 0.00 0.00; Zn 1.07 1.21 -0.94; In -1.32 -1.28 -0.86; Zn 1.74 -1.35 0.27; O 0.03 -2.69 0.38; O 2.08 -0.33 1.89; O 2.68 -0.09 -0.97; O -2.53 -1.33 0.88; In -0.82 -1.89 2.19; O -2.05 0.04 -2.34; In -1.11 2.71 1.11; O 2.15 2.41 0.22; O 0.42 2.25 -2.40; O 0.22 2.24 2.60", "imaginary_wavenumber_cm⁻¹": 72}, "end": {"metals_about_the_emptied_site": "In2Zn2"}, "end_over_the_start_eV": {"r²SCAN": 0.03, "HSE06": 0.06, "DD-PBE0": 0.06, "HISS": 0.1, "HSE06, relaxed": 0.08}, "barrier_eV": {"r²SCAN": 0.58, "HSE06": 0.58, "DD-PBE0": 0.59, "HISS": 0.61, "HSE06, relaxed": 0.61}, "barrier's_range_across_methods": {"eV": 0.04, "percent_of_their_mean": 6}, "zero-point_change_eV": 0.02, "rates": {"100 °C": {"prefactor_THz": 0.17, "log10_of_the_rate_per_second": {"r²SCAN": 3.4, "HSE06": 3.4, "DD-PBE0": 3.3, "HISS": 3.0, "HSE06, relaxed": 2.9}, "range_in_decades": 0.5}, "250 °C": {"prefactor_THz": 0.18, "log10_of_the_rate_per_second": {"r²SCAN": 5.7, "HSE06": 5.6, "DD-PBE0": 5.6, "HISS": 5.4, "HSE06, relaxed": 5.3}, "range_in_decades": 0.3}, "400 °C": {"prefactor_THz": 0.18, "log10_of_the_rate_per_second": {"r²SCAN": 6.9, "HSE06": 6.9, "DD-PBE0": 6.9, "HISS": 6.7, "HSE06, relaxed": 6.7}, "range_in_decades": 0.3}}}]}, {"charge": "0", "start": {"vacant_O_site_in_the_perfect_film": {"its_metals_(and_how_many_O_each_has)": "Zn at 1.93 Å (5 O), In at 2.10 Å (5 O), In at 2.14 Å (6 O)", "Bader_charge_e": -1.29, "electron's_potential_energy_over_the_mean_at_O_eV": 0.74}, "trapped_electrons": {"of_the_highest_filled_level": "In with 3 O has 21% (and gains 0.77 e), In with 4 O has 11% (and gains 0.32 e)", "closest_of_those_metals": "In–In at 3.05 Å, against 4.00 in the perfect film"}}, "search": "14 relaxations at neighbouring places, 10 NEBs and 13 saddles", "ionising": "It can give electrons to the conduction band. In r²SCAN the lowest such way found has its top 0.11 eV over the start. That is only an upper bound, and has no rate, since the band lies well over its true edge at this k-point.", "hops": "None with a converged saddle and its electrons trapped all the way was found within about 3.5 eV, which doesn't show that there is none."}], "note_on_the_runs": "A run of rough relaxations has up to four, with the time of all and the steps of the longest.", "run_times": ["rough r²SCAN relaxations of a search, in our DFT code, 8 runs (173 atoms): 60 to 295 s each on 8 vCPUs (AMD EPYC).", "rough r²SCAN bands, with their saddles and descents, in our DFT code, 33 runs (173 atoms): 81 to 1,532 s each on 8 vCPUs (AMD EPYC, Intel Xeon).", "r²SCAN saddle search and single point, in our DFT code, 4 runs (173 atoms): 272 to 332 s each on 8 vCPUs (AMD EPYC, Intel Xeon).", "single points in HSE06, DD-PBE0, HISS, with the search for lower states, in our DFT code, 6 runs (173 atoms): 42 to 71 s each on one H100.", "HSE06 saddle search and single point, in our DFT code, 3 runs (173 atoms): 34 to 84 s each on one H100.", "r²SCAN relaxation and single point, in our DFT code, 3 runs (173 atoms): 160 to 182 s each on 8 vCPUs (AMD EPYC).", "HSE06 relaxation and single point, in our DFT code, 3 runs (173 atoms): 24 to 28 s each on one H100.", "the whole cell's rough r²SCAN force constants, by finite differences, in our DFT code, 4 runs (173 atoms): 204 to 227 s each on one H100."]}